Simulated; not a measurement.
{"material": "perovskite CaTiO₃ with 4 Y for Ca and 4 Al for Ti in 8 formula units, with its cations in a quasi-random order, stress-free", "wanted": "its energy against competing phases", "series": ["perovskite ATiO₃ with 4 Y for A and 4 Al for Ti in 8 formula units, with its cations in a quasi-random order, stress-free: A changes", "perovskite CaTiO₃ with 4 M for Ca and 4 Al for Ti in 8 formula units, with its cations in a quasi-random order, stress-free: M changes", "perovskite CaTiO₃ with n times 1 Y for Ca and 1 Al for Ti, with its cations in a quasi-random order, stress-free: the share changes"], "method": "Plane-wave PAW DFT in VASP 6.6.1 (a patched build, r10), at 0 K and without spin, in a neutral periodic cell, Ca₄Y₄Ti₄Al₄O₂₄. It has a cutoff of 600 eV, mostly the GW potentials, a correction for Pulay stress, and 8 k-points, moved a quarter of a step off Γ. Its cations' order is the one in that cell whose pair correlations are nearest to a random alloy's. The learned potential PET-MAD searched for distortions from 34 shaken starts, and PBEsol relaxed its lowest 3 minima and went on from the lowest. As the cell repeats, its added Y and Al atoms form an endless network of sites under 4 Å apart. Each functional relaxed the atoms and the lattice itself, and went on downhill wherever a vibration at Γ was unstable, alone or with a strain, whose stiffness was taken from the learned potential. So only distortions with this cell's period were tried. Each other phase has its own search and relaxations, in a cell and on a k-mesh of its own. HSE06's energies are for the r²SCAN+rVV10 structures, as PBEsol's on a fine k-mesh plus the hybrid's change from it on a coarse one.", "definitions": "A formula unit is that of the undoped host, CaTiO₃, with its share of any added or missing atoms. Energies have no zero-point or thermal part, and no surfaces. A cell's framework is the bonds of the cations on Ti's sites, up to 1.3 times each one's mean length. The cell counts as its phase while it keeps most of the ideal framework's bonds, gains few others, and keeps roughly its shape, so it may be tilted, distorted, or rebuilt around a dopant. Coordinations are Hoppe's effective ones. Other compounds of these elements, which weren't tried, may lie lower.", "known_errors": ["These energies have no check against measurements for such oxides.", "In four cases, finer k-meshes moved these energies by up to 1.5 meV per formula unit (6% of that difference), and HSE06's by up to 4 meV (1% of that one).", "A doped cell is one arrangement, and not an average over them. So the arrangement, and the cell's shape, can decide the sign of a change, and of a trend with the share.", "The learned potential slightly favours polar forms. Of the first 135 cells that were searched again from another seed, two ended lower, by 1 and 4 meV per formula unit. "], "a_formula_unit_could_split_into": {"perovskite CaTiO₃": 0.5, "perovskite YAlO₃": 0.5}, "its energy over the compounds into which it could split, in meV per formula unit": {"r²SCAN+rVV10": 69.1, "PBEsol": 58.4, "LDA": 55.2, "HSE06": 71.0, "methods_agree_on_the_sign": "yes"}, "each_phase_in_r²SCAN+rVV10": {"perovskite": {"space_group": "P1", "a_b_c_A": [3.764, 3.763, 3.734], "volume_per_formula_unit_A3": 52.87, "mean_bond_A_and_coordination": {"Ca": [2.449, 7.6], "Y": [2.381, 7.7], "Ti": [1.943, 6.0], "Al": [1.915, 6.0]}, "framework's_bonds": {"ideal": 48, "lost": 0, "new": 0}, "largest_shift_from_an_ideal_site_A": 0.58, "HSE06_gap_eV": 4.36}, "perovskite CaTiO₃": {"space_group": "Pnma", "a_b_c_A": [3.813, 3.813, 3.802], "volume_per_formula_unit_A3": 55.25, "mean_bond_A_and_coordination": {"Ca": [2.462, 7.7], "Ti": [1.953, 6.0]}, "framework's_bonds": {"ideal": 24, "lost": 0, "new": 0}, "largest_shift_from_an_ideal_site_A": 0.44, "HSE06_gap_eV": 3.97}, "perovskite YAlO₃": {"space_group": "Pnma", "a_b_c_A": [3.705, 3.705, 3.681], "volume_per_formula_unit_A3": 50.53, "mean_bond_A_and_coordination": {"Y": [2.368, 7.5], "Al": [1.902, 6.0]}, "framework's_bonds": {"ideal": 24, "lost": 0, "new": 0}, "largest_shift_from_an_ideal_site_A": 0.45, "HSE06_gap_eV": 7.38}}, "run_times": ["a search with the learned potential PET-MAD, 3 runs (20 to 40 atoms): 88 to 186 s each on 16 vCPUs (AMD EPYC).", "PBEsol relaxation in VASP, 4 runs (40 atoms): 161 to 255 s each on 32 vCPUs (AMD EPYC, Intel Xeon).", "PBEsol forces on displaced atoms in VASP, 13 runs (40 atoms): 992 to 2,206 s each on 32 vCPUs (AMD EPYC, Intel Xeon).", "r²SCAN+rVV10 relaxation in VASP (40 atoms): 854 s on 32 vCPUs (AMD EPYC).", "PBEsol permittivity and Born charges by perturbation theory in VASP, 2 runs (40 atoms): 847 to 1,624 s each on 32 vCPUs (AMD EPYC).", "r²SCAN+rVV10 forces on displaced atoms in VASP, 6 runs (40 atoms): 599 to 2,814 s each on 32 vCPUs (AMD EPYC, Intel Xeon).", "r²SCAN+rVV10 relaxation under constant forces in VASP, 2 runs (40 atoms): 814 to 1,025 s each on 32 vCPUs (AMD EPYC, Intel Xeon).", "r²SCAN+rVV10 levels on a fine mesh in VASP (40 atoms): 584 s on 32 vCPUs (AMD EPYC).", "PBEsol relaxation under constant forces in VASP, 2 runs (40 atoms): 221 to 324 s each on 32 vCPUs (AMD EPYC).", "PBEsol levels on a fine mesh in VASP, 2 runs (40 atoms): 370 to 409 s each on 32 vCPUs (AMD EPYC, Intel Xeon).", "LDA relaxation in VASP (40 atoms): 293 s on 32 vCPUs (AMD EPYC).", "LDA forces on displaced atoms in VASP, 4 runs (40 atoms): 121 to 543 s each on 32 vCPUs (AMD EPYC, Intel Xeon).", "LDA permittivity and Born charges by perturbation theory in VASP (40 atoms): 1,114 s on 32 vCPUs (AMD EPYC).", "LDA relaxation under constant forces in VASP, 2 runs (40 atoms): 157 to 246 s each on 32 vCPUs (AMD EPYC, Intel Xeon).", "LDA levels on a fine mesh in VASP (40 atoms): 491 s on 32 vCPUs (AMD EPYC).", "HSE06 single point in VASP, 3 runs (20 to 40 atoms): 238 to 1,460 s each on 32 vCPUs (AMD EPYC).", "dielectric-dependent hybrid single point in VASP (40 atoms): 463 s on 32 vCPUs (Intel Xeon).", "PBEsol relaxation in VASP, 4 runs (20 atoms): 72 to 145 s each on 16 vCPUs (AMD EPYC, Intel Xeon).", "PBEsol forces on displaced atoms in VASP, 4 runs (20 atoms): 243 to 636 s each on 16 vCPUs (AMD EPYC, Intel Xeon).", "r²SCAN+rVV10 relaxation in VASP, 2 runs (20 atoms): 420 to 630 s each on 16 vCPUs (AMD EPYC).", "PBEsol permittivity and Born charges by perturbation theory in VASP, 2 runs (20 atoms): 324 to 872 s each on 16 vCPUs (AMD EPYC).", "r²SCAN+rVV10 forces on displaced atoms in VASP, 5 runs (20 atoms): 353 to 1,066 s each on 16 vCPUs (AMD EPYC, Intel Xeon).", "LDA relaxation in VASP, 2 runs (20 atoms): 111 to 141 s each on 16 vCPUs (AMD EPYC).", "LDA forces on displaced atoms in VASP, 3 runs (20 atoms): 150 to 623 s each on 16 vCPUs (AMD EPYC, Intel Xeon).", "PBEsol levels on a fine mesh in VASP, 2 runs (20 atoms): 95 to 107 s each on 16 vCPUs (AMD EPYC, Intel Xeon)."]}